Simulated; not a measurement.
{"material": "I4/mmm Ba₂ZnN₂(101) on Fm-3m ThO₂(111)", "family": "junctions of semiconductors and insulators", "design": {"substrate": "ThO2", "film": "Ba2ZnN2", "fit": 1}, "method": "One abrupt interface between two stoichiometric slabs in vacuum, at 0 K, with the film strained to the substrate. Indices are on the axes of each space group's standard setting. Each crystal was relaxed beforehand in r²SCAN+rVV10 in VASP. The learned potential PET-MAD ranked its faces and endings, and with D3 chose the arrangement, and but for magnetic metals and some other magnets set the film's thinning and inner displacements and each slab's far face, which DFT holds as they are. r²SCAN+rVV10 in our DFT code (PAW, 480 eV, dipole correction) relaxed up to 6 Å on each side of the interface, and the same atoms of each slab alone, for up to three pairs of endings. The values are those of the pair with the highest work of separation less the cost of its two cuts, which is the potential's less what the bare slabs gain in DFT. Band edges are those of the unstrained bulk crystals in HSE06, plus any spin–orbit shift from r²SCAN in VASP, lined up by the atoms' potentials in each slab's middle, and followed to the interface along any field there.", "check_against_measurements": {"summary": "The valence offsets were compared with published measurements on 103 pairs, whatever face was measured, and the conduction offsets on 40, many of them derived from measured gaps. They were 0.91 and 0.93 eV off (root mean square). Half of the valence offsets were within 0.38 eV, but 19 missed by over 1 eV, and the worst by 3.9 eV. Sorted afterwards, those with a face that is said to be made neutral by a partly filled plane, or with a warning of a field, did no better than predicting no change, and those with a gap of over 6 eV were about 1.2 eV off. The work and the dipole are unchecked. About a fifth of the library was added after this comparison: most of its magnets, ordered alloys and semimetals, every crystal of over 24 atoms, and those with Pr, Nd or a noble gas.", "properties": {"valence offset": {"bar": "missed, with a mean error in a change of 0.92 eV, against a bar of 0.35 and 1.76 for predicting no change", "least_change_taken_as_resolved": "0.95 eV"}, "conduction offset": {"bar": "missed, with a mean error in a change of 0.70 eV, against a bar of 0.35 and 1.42 for predicting no change", "least_change_taken_as_resolved": "0.95 eV"}}}, "known_limit": "Our DFT code often warns that a k-mesh, which is shifted off Γ, lacks the crystal's symmetry. For 107 bulk crystals with that warning, the HSE06 gaps were within 0.1 eV of VASP's. Its effect on the slabs is untested.", "warnings": ["Nothing tests how far the two crystals would react in time, or whether this interface could be grown. Other faces, endings or oxygen contents can give very different values."], "substrate": {"formula": "ThO2", "space_group": "Fm-3m", "lattice_lengths_A": [5.59, 5.59, 5.59], "face": "(111)", "cells_in_the_ending": 1, "outer_planes_before_relaxing": "O, Th at 0.8 Å, O at 1.6 Å", "on_the_relaxed_bare_face": "each element's outermost atom lies at a depth of 0.0 Å for O and 0.8 Å for Th", "hse06_gap_eV": 6.03, "r2scan_rvv10_gap_without_spin_orbit_coupling_eV": 4.88, "spin_orbit_coupling_included": true, "bare_ionisation_energy_eV": 6.94, "bare_electron_affinity_eV": 0.91}, "film": {"formula": "Ba2ZnN2", "space_group": "I4/mmm", "lattice_lengths_A": [4.146, 4.146, 12.914], "face": "(101)", "cells_in_the_ending": 1, "outer_planes_before_relaxing": "Ba, N at 0.8 Å, Zn at 1.4 Å, N at 1.9 Å", "on_the_relaxed_bare_face": "each element's outermost atom lies at a depth of 0.0 Å for Ba, 1.1 Å for N and 1.2 Å for Zn", "note": "The lattice lengths are the unstrained crystal's, and the bare levels the strained film's.", "hse06_gap_eV": 1.18, "r2scan_rvv10_gap_without_spin_orbit_coupling_eV": 0.67, "spin_orbit_coupling_included": true, "bare_ionisation_energy_eV": 1.93, "bare_electron_affinity_eV": 0.74}, "fit": "2 cells of Ba₂ZnN₂(101) on 4 of ThO₂(111), with [010] along [10-1], in 54.1 Å² and 132 atoms; the film is strained by +0.9% and −4.7% in the plane and +1.5% along its normal", "values": {"valence_offset_eV": 4.56, "conduction_offset_eV": -0.29, "work_of_separation_J_per_m2": 0.41, "shortest_distance_across_A": 2.85, "interface_dipole_eV": -0.45, "alignment": "straddling (type I), with the lower conduction edge in Ba₂ZnN₂ and the higher valence edge in Ba₂ZnN₂"}, "standard_errors": {}, "definitions": {"valence_offset_eV": "The film's valence edge less the substrate's.", "conduction_offset_eV": "The film's conduction edge less the substrate's.", "work_of_separation_J_per_m2": "The energy to part the interface into two relaxed slabs, with the film still strained.", "shortest_distance_across_A": "The shortest distance between an atom of the substrate and one of the film.", "interface_dipole_eV": "How far joining raises the film's levels against the substrate's, from where a common vacuum level puts them."}, "search": ["the learned potential PET-MAD, with D3's dispersion, relaxed 32 placings, and has a work of separation of 0.41 J/m² for this one", "ThO₂ ends, before relaxing and in one cell of its face, in O, Th at 0.8 Å, O at 1.6 Å", "Ba₂ZnN₂ ends, before relaxing and in one cell of its face, in Ba, N at 0.8 Å, Zn at 1.4 Å, N at 1.9 Å"], "other_endings": [], "bonding": "shortest distance across 2.85 Å (Ba–O, the film's atom first); contacts within 1.17 times their covalent radii and 0.7 Å of both atoms' shortest: Ba–O 3.7 per nm² at 2.85 Å", "structure": {"cell_A": [[3.952, 0.0, 0.0], [0.0, 13.692, 0.0], [0.0, 0.0, 56.0]], "symbols": "O Th O O Th O O Th O O Th O O Th O O Th O O Th O O Th O O Th O O Th O O Th O O Th O O Th O O Th O O Th O O Th O O Th O O Th O O Th O O Th O O Th O O Th O O Th O O Th O Ba N Zn N Ba Ba N Zn N Ba Ba N Zn N Ba Ba N Zn N Ba Ba N Zn N Ba Ba N Zn N Ba Ba N Zn N Ba Ba N Zn N Ba Ba N Zn N Ba Ba N Zn N Ba Ba N Zn N Ba Ba N Zn N Ba", "substrate_atoms": 72, "positions_from_the_learned_potential_A": [[3.95, 0.0, 6.57], [1.97, 1.14, 7.31], [3.95, 2.28, 8.15], [1.98, 1.14, 9.66], [3.95, 2.28, 10.48], [0.0, 13.69, 11.3], [0.0, 2.28, 12.91], [0.0, 13.69, 13.72], [1.98, 1.14, 14.52], [0.0, 13.69, 16.14], [1.98, 1.14, 16.94], [0.0, 2.28, 17.75], [1.98, 1.15, 19.4], [0.01, 2.29, 20.19], [0.01, 13.68, 20.98], [0.02, 2.24, 22.56], [0.02, 13.67, 23.29], [2.0, 1.12, 24.22], [1.97, 3.42, 6.57], [3.95, 4.56, 7.31], [1.98, 5.71, 8.15], [0.0, 4.56, 9.66], [1.97, 5.7, 10.48], [1.98, 3.42, 11.3], [1.98, 5.7, 12.91], [1.98, 3.42, 13.72], [0.0, 4.56, 14.52], [1.98, 3.42, 16.14], [0.0, 4.56, 16.94], [1.98, 5.7, 17.75], [0.0, 4.55, 19.39], [1.98, 5.7, 20.16], [1.99, 3.43, 21.06], [1.97, 5.75, 22.52], [2.0, 3.42, 23.4], [0.01, 4.58, 24.03], [3.95, 6.85, 6.57], [1.97, 7.99, 7.31], [3.95, 9.13, 8.15], [1.98, 7.99, 9.66], [3.95, 9.13, 10.48], [0.0, 6.85, 11.3], [0.0, 9.13, 12.91], [0.0, 6.85, 13.72], [1.98, 7.99, 14.52], [0.0, 6.85, 16.14], [1.98, 7.99, 16.94], [0.0, 9.13, 17.75], [1.98, 8.0, 19.4], [0.0, 9.13, 20.19], [3.95, 6.83, 20.98], [3.95, 9.08, 22.56], [3.94, 6.83, 23.29], [1.96, 7.97, 24.22], [1.97, 10.27, 6.57], [3.95, 11.41, 7.31], [1.98, 12.55, 8.15], [0.0, 11.41, 9.66], [1.97, 12.55, 10.48], [1.98, 10.27, 11.3], [1.98, 12.55, 12.91], [1.98, 10.27, 13.72], [0.0, 11.41, 14.52], [1.98, 10.27, 16.14], [0.0, 11.41, 16.94], [1.98, 12.55, 17.75], [0.0, 11.4, 19.38], [1.98, 12.54, 20.16], [1.97, 10.28, 21.06], [1.99, 12.59, 22.52], [1.97, 10.27, 23.4], [3.95, 11.42, 24.03], [0.99, 9.22, 49.43], [0.99, 6.96, 48.28], [0.99, 5.16, 48.25], [2.96, 10.19, 47.9], [2.97, 7.71, 46.69], [1.0, 10.8, 45.56], [0.99, 8.4, 44.62], [0.99, 6.64, 44.15], [2.96, 11.78, 43.53], [2.97, 9.23, 42.77], [2.97, 5.33, 41.52], [0.99, 9.63, 40.75], [0.99, 7.92, 40.14], [0.99, 6.21, 39.53], [2.97, 10.51, 38.76], [2.97, 6.61, 37.51], [0.99, 10.91, 36.74], [0.99, 9.2, 36.13], [0.99, 7.49, 35.52], [0.99, 4.94, 34.75], [2.97, 7.89, 33.5], [2.97, 5.34, 32.73], [0.99, 10.48, 32.12], [1.01, 8.72, 31.65], [1.01, 6.3, 30.71], [3.04, 9.37, 29.54], [2.96, 6.82, 28.52], [1.03, 11.88, 28.07], [1.1, 10.09, 27.91], [1.06, 7.77, 26.91], [2.97, 2.38, 49.43], [2.97, 0.11, 48.28], [2.97, 12.01, 48.25], [0.99, 3.34, 47.9], [0.99, 0.87, 46.69], [2.97, 3.96, 45.56], [2.97, 1.56, 44.62], [2.97, 13.48, 44.15], [0.99, 4.93, 43.53], [0.99, 2.38, 42.77], [0.99, 12.18, 41.52], [2.97, 2.78, 40.75], [2.97, 1.07, 40.14], [2.96, 13.06, 39.53], [0.99, 3.66, 38.76], [0.99, 13.46, 37.51], [2.97, 4.06, 36.74], [2.97, 2.35, 36.13], [2.96, 0.65, 35.52], [2.97, 11.79, 34.75], [0.99, 1.04, 33.5], [0.99, 12.19, 32.73], [2.97, 3.63, 32.12], [2.94, 1.88, 31.65], [2.96, 13.14, 30.71], [0.92, 2.53, 29.54], [1.0, 13.66, 28.52], [2.93, 5.03, 28.07], [2.86, 3.25, 27.91], [2.91, 0.92, 26.9]], "relaxed_positions_A": [[3.95, 0.0, 6.57], [1.97, 1.14, 7.31], [3.95, 2.28, 8.15], [1.98, 1.14, 9.66], [3.95, 2.28, 10.48], [0.0, 13.69, 11.3], [0.0, 2.28, 12.91], [0.0, 13.69, 13.72], [1.98, 1.14, 14.52], [0.0, 13.69, 16.14], [1.98, 1.14, 16.94], [0.0, 2.28, 17.75], [1.98, 1.15, 19.37], [0.0, 2.29, 20.19], [0.0, 13.69, 20.97], [0.0, 2.26, 22.57], [0.02, 13.68, 23.32], [1.98, 1.12, 24.19], [1.97, 3.42, 6.57], [3.95, 4.56, 7.31], [1.98, 5.71, 8.15], [0.0, 4.56, 9.66], [1.97, 5.7, 10.48], [1.98, 3.42, 11.3], [1.98, 5.7, 12.91], [1.98, 3.42, 13.72], [0.0, 4.56, 14.52], [1.98, 3.42, 16.14], [0.0, 4.56, 16.94], [1.98, 5.7, 17.75], [-0.0, 4.56, 19.37], [1.97, 5.7, 20.16], [1.98, 3.43, 21.03], [1.97, 5.73, 22.53], [1.98, 3.44, 23.43], [0.01, 4.59, 24.05], [3.95, 6.85, 6.57], [1.97, 7.99, 7.31], [3.95, 9.13, 8.15], [1.98, 7.99, 9.66], [3.95, 9.13, 10.48], [0.0, 6.85, 11.3], [0.0, 9.13, 12.91], [0.0, 6.85, 13.72], [1.98, 7.99, 14.52], [0.0, 6.85, 16.14], [1.98, 7.99, 16.94], [0.0, 9.13, 17.75], [1.97, 7.99, 19.37], [-0.0, 9.14, 20.19], [3.95, 6.85, 20.97], [3.95, 9.11, 22.57], [3.93, 6.83, 23.32], [1.97, 7.97, 24.19], [1.97, 10.27, 6.57], [3.95, 11.41, 7.31], [1.98, 12.55, 8.15], [0.0, 11.41, 9.66], [1.97, 12.55, 10.48], [1.98, 10.27, 11.3], [1.98, 12.55, 12.91], [1.98, 10.27, 13.72], [0.0, 11.41, 14.52], [1.98, 10.27, 16.14], [0.0, 11.41, 16.94], [1.98, 12.55, 17.75], [0.0, 11.41, 19.37], [1.98, 12.55, 20.16], [1.97, 10.27, 21.03], [1.98, 12.58, 22.53], [1.97, 10.29, 23.43], [3.95, 11.44, 24.05], [0.99, 9.26, 49.38], [0.99, 7.0, 48.24], [0.99, 5.21, 48.21], [2.96, 10.23, 47.86], [2.97, 7.75, 46.65], [1.0, 10.85, 45.51], [0.99, 8.45, 44.58], [0.99, 6.68, 44.11], [2.96, 11.82, 43.49], [2.97, 9.27, 42.73], [2.97, 5.37, 41.47], [0.99, 9.67, 40.7], [0.99, 7.96, 40.1], [0.99, 6.25, 39.48], [2.97, 10.55, 38.72], [2.97, 6.65, 37.47], [0.99, 10.95, 36.7], [0.99, 9.24, 36.09], [0.99, 7.53, 35.47], [0.99, 4.98, 34.71], [2.97, 7.93, 33.46], [2.97, 5.38, 32.69], [0.99, 10.52, 32.08], [1.01, 8.77, 31.56], [1.0, 6.29, 30.69], [3.02, 9.35, 29.49], [2.96, 6.78, 28.47], [1.03, 11.83, 27.99], [1.05, 10.04, 27.77], [1.06, 7.69, 26.88], [2.97, 2.42, 49.38], [2.97, 0.16, 48.24], [2.97, 12.05, 48.21], [0.99, 3.38, 47.86], [0.99, 0.91, 46.65], [2.97, 4.0, 45.51], [2.97, 1.6, 44.58], [2.97, 13.53, 44.11], [0.99, 4.97, 43.49], [0.99, 2.43, 42.73], [0.99, 12.22, 41.47], [2.97, 2.82, 40.7], [2.97, 1.11, 40.1], [2.96, 13.1, 39.48], [0.99, 3.7, 38.72], [0.99, 13.5, 37.47], [2.97, 4.1, 36.7], [2.97, 2.39, 36.09], [2.96, 0.69, 35.47], [2.97, 11.83, 34.71], [0.99, 1.08, 33.46], [0.99, 12.23, 32.69], [2.97, 3.67, 32.08], [2.95, 1.93, 31.56], [2.96, 13.13, 30.69], [0.94, 2.51, 29.49], [1.0, 13.63, 28.47], [2.93, 4.98, 27.99], [2.9, 3.2, 27.77], [2.9, 0.84, 26.88]], "largest_force_eV_per_A": 0.04}, "run_times": ["structure search with the learned potential PET-MAD and D3 (132 atoms): 172 s on 16 vCPUs (Intel Xeon).", "r²SCAN+rVV10 potentials and edges of a bulk crystal in our DFT code, 2 runs (3 to 5 atoms): 4 to 5 s each on 16 vCPUs (AMD EPYC).", "HSE06 band edges of a bulk crystal in our DFT code, 2 runs (3 to 5 atoms): 6 to 9 s each on 16 vCPUs (AMD EPYC, Intel Xeon).", "r²SCAN+rVV10 relaxation of a slab in our DFT code, 2 runs (60 to 132 atoms): 213 to 1,268 s each on 16 vCPUs (AMD EPYC, Intel Xeon).", "r²SCAN+rVV10 single point of a slab in our DFT code, 3 runs (60 to 132 atoms): 31 to 152 s each on 16 vCPUs (AMD EPYC).", "r²SCAN+rVV10 relaxation of a slab in our DFT code (72 atoms): 97 s on 16 vCPUs (AMD EPYC)."]}